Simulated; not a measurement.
{"material": "Pmc2₁ InGaN₂(100) [wurtzite (11-20)] on P-4m2 AlInAs₂(112) [zincblende (110)]", "family": "junctions of semiconductors and insulators", "design": {"substrate": "AlInAs2", "film": "InGaN2", "fit": 1}, "method": "One abrupt interface between two stoichiometric slabs in vacuum, at 0 K, with the film strained to the substrate. Indices are on the axes of each space group's standard setting. Each crystal was relaxed beforehand in r²SCAN+rVV10 in VASP. The learned potential PET-MAD ranked its faces and endings, and with D3 chose the arrangement, and but for magnetic metals and some other magnets set the film's thinning and inner displacements and each slab's far face, which DFT holds as they are. r²SCAN+rVV10 in our DFT code (PAW, 480 eV, dipole correction) relaxed up to 6 Å on each side of the interface, and the same atoms of each slab alone, for up to three pairs of endings. The values are those of the pair with the highest work of separation less the cost of its two cuts, which is the potential's less what the bare slabs gain in DFT. Band edges are those of the unstrained bulk crystals in HSE06, plus any spin–orbit shift from r²SCAN in VASP, lined up by the atoms' potentials in each slab's middle, and followed to the interface along any field there.", "check_against_measurements": {"summary": "The valence offsets were compared with published measurements on 103 pairs, whatever face was measured, and the conduction offsets on 40, many of them derived from measured gaps. They were 0.91 and 0.93 eV off (root mean square). Half of the valence offsets were within 0.38 eV, but 19 missed by over 1 eV, and the worst by 3.9 eV. Sorted afterwards, those with a face that is said to be made neutral by a partly filled plane, or with a warning of a field, did no better than predicting no change, and those with a gap of over 6 eV were about 1.2 eV off. The work and the dipole are unchecked. About a fifth of the library was added after this comparison: most of its magnets, ordered alloys and semimetals, every crystal of over 24 atoms, and those with Pr, Nd or a noble gas.", "properties": {"valence offset": {"bar": "missed, with a mean error in a change of 0.92 eV, against a bar of 0.35 and 1.76 for predicting no change", "least_change_taken_as_resolved": "0.95 eV"}, "conduction offset": {"bar": "missed, with a mean error in a change of 0.70 eV, against a bar of 0.35 and 1.42 for predicting no change", "least_change_taken_as_resolved": "0.95 eV"}}}, "warnings": ["Under this face, InGaN₂'s ordered cell has planes with unlike shares of In and Ga, where a random alloy's are alike. So its bare levels and the values belong to this ordering and ending, and needn't be the alloy's.", "AlInAs₂ is a small ordered cell, which stands for a crystal whose mixed atoms are usually disordered. Its gap and band edges may differ from a random one's by a few tenths of an eV.", "InGaN₂ is a small ordered cell, which stands for a crystal whose mixed atoms are usually disordered. Its gap and band edges may differ from a random one's by a few tenths of an eV.", "Nothing tests how far the two crystals would react in time, or whether this interface could be grown. Other faces, endings or oxygen contents can give very different values."], "substrate": {"formula": "AlInAs2", "space_group": "P-4m2", "lattice_lengths_A": [4.14, 4.14, 5.898], "face": "(112)", "cells_in_the_ending": 1, "outer_planes_before_relaxing": "AlInAs₂, AlInAs₂ at 2.2 Å", "on_the_relaxed_bare_face": "each element's outermost atom lies at a depth of 0.0 Å for As, 0.7 Å for In and 0.8 Å for Al", "hse06_gap_eV": 1.4, "r2scan_rvv10_gap_without_spin_orbit_coupling_eV": 1.22, "spin_orbit_coupling_included": true, "bare_ionisation_energy_eV": 5.35, "bare_electron_affinity_eV": 3.95}, "film": {"formula": "InGaN2", "space_group": "Pmc2_1", "lattice_lengths_A": [3.341, 5.848, 5.45], "face": "(100)", "cells_in_the_ending": 1, "outer_planes_before_relaxing": "In₂N₂, Ga₂N₂ at 1.7 Å", "on_the_relaxed_bare_face": "each element's outermost atom lies at a depth of 0.0 Å for N, 0.1 Å for In and 1.6 Å for Ga", "note": "The lattice lengths are the unstrained crystal's, and the bare levels the strained film's.", "hse06_gap_eV": 1.59, "r2scan_rvv10_gap_without_spin_orbit_coupling_eV": 0.82, "spin_orbit_coupling_included": true, "bare_ionisation_energy_eV": 5.59, "bare_electron_affinity_eV": 4.0}, "fit": "3 cells of InGaN₂(100) on 2 of AlInAs₂(112), with [010] along [1-10], in 97.3 Å² and 256 atoms; the film is strained by +1.7% and +0.1% in the plane and −0.5% along its normal", "values": {"valence_offset_eV": -0.67, "conduction_offset_eV": -0.48, "work_of_separation_J_per_m2": 1.42, "shortest_distance_across_A": 1.86, "interface_dipole_eV": -0.43, "alignment": "staggered (type II), with the lower conduction edge in InGaN₂ and the higher valence edge in AlInAs₂"}, "standard_errors": {}, "definitions": {"valence_offset_eV": "The film's valence edge less the substrate's.", "conduction_offset_eV": "The film's conduction edge less the substrate's.", "work_of_separation_J_per_m2": "The energy to part the interface into two relaxed slabs, with the film still strained.", "shortest_distance_across_A": "The shortest distance between an atom of the substrate and one of the film.", "interface_dipole_eV": "How far joining raises the film's levels against the substrate's, from where a common vacuum level puts them."}, "search": ["the learned potential PET-MAD, with D3's dispersion, relaxed 32 placings of 2 pairs of endings, and has a work of separation of 1.43 J/m² for this one", "AlInAs₂ ends, before relaxing and in one cell of its face, in AlInAs₂, AlInAs₂ at 2.2 Å", "InGaN₂ ends, before relaxing and in one cell of its face, in In₂N₂, Ga₂N₂ at 1.7 Å", "AlInAs₂'s indices are on its ordered cell's axes, and its (112) is the (110) face of its parent zincblende", "InGaN₂'s indices are on its ordered cell's axes, and its (100) is the (11-20) face of its parent wurtzite"], "other_endings": ["in the same DFT with InGaN₂ ending in Ga₂N₂, In₂N₂ at 1.7 Å, which ranks 0.22 J/m² behind: valence offset −1.07 eV, conduction offset −0.87 eV, dipole +0.28 eV and work of separation 1.20 J/m², with a bare ionisation energy of 6.70 eV for InGaN₂ and N–Al nearest across (its joined cell's furthest atom, of Al, moved 0.89 Å)"], "bonding": "shortest distance across 1.86 Å (N–Al, the film's atom first); contacts within 1.17 times their covalent radii and 0.7 Å of both atoms' shortest: N–Al 2.1 per nm² at 1.86–1.87 Å, N–As 2.1 per nm² at 1.94–1.97 Å, N–In 1.0 per nm² at 2.24 Å, In–As 2.1 per nm² at 2.57 Å, In–In 2.1 per nm² at 2.61–2.79 Å", "structure": {"cell_A": [[5.855, 0.0, 0.0], [0.0, 16.621, 0.0], [0.0, 0.0, 57.6]], "symbols": "As In Al As As In Al As As In Al As As In Al As As In Al As As In Al As As In Al As As In Al As As In Al As As In Al As As In Al As As In Al As As In Al As As In Al As As In Al As As In Al As As In Al As As In Al As As In Al As As In Al As As In Al As As In Al As Ga Ga N N In In N N Ga Ga N N In In N N Ga Ga N N In In N N Ga Ga N N In In N N Ga Ga N N In In N N Ga Ga N N In In N N Ga Ga N N In In N N Ga Ga N N In In N N Ga Ga N N In In N N Ga Ga N N In In N N Ga Ga N N In In N N Ga Ga N N In In N N Ga Ga N N In In N N Ga Ga N N In In N N Ga Ga N N In In N N Ga Ga N N In In N N Ga Ga N N In In N N Ga Ga N N In In N N Ga Ga N N In In N N Ga Ga N N In In N N Ga Ga N N In In N N", "substrate_atoms": 88, "positions_from_the_learned_potential_A": [[4.31, 1.82, 6.51], [5.43, 4.05, 7.27], [5.42, 8.14, 7.32], [4.11, 6.2, 6.69], [1.46, 8.08, 8.84], [2.95, 1.93, 8.79], [2.93, 6.1, 8.84], [1.48, 4.1, 9.03], [4.37, 6.02, 10.88], [5.83, 8.2, 11.01], [5.84, 4.03, 11.01], [4.35, 2.05, 11.05], [1.46, 3.96, 12.97], [2.93, 6.12, 13.06], [2.93, 1.97, 13.06], [1.46, 8.29, 13.15], [4.39, 1.9, 15.05], [5.85, 4.06, 15.14], [0.0, 8.22, 15.14], [4.39, 6.23, 15.23], [1.46, 8.14, 17.13], [2.93, 2.0, 17.22], [2.93, 6.16, 17.22], [1.46, 4.17, 17.3], [4.39, 6.08, 19.2], [0.0, 8.25, 19.29], [5.85, 4.09, 19.29], [4.39, 2.11, 19.38], [1.46, 4.02, 21.28], [2.93, 6.19, 21.37], [2.93, 2.03, 21.37], [1.46, 0.04, 21.46], [4.44, 2.0, 23.25], [0.02, 4.18, 23.48], [0.08, 8.27, 23.54], [4.39, 6.32, 23.63], [1.56, 8.21, 25.65], [2.71, 2.05, 25.16], [3.06, 6.16, 25.71], [1.46, 4.28, 25.73], [4.59, 5.69, 27.86], [5.56, 16.56, 27.27], [0.26, 3.49, 27.77], [4.32, 2.14, 27.16], [4.31, 10.13, 6.51], [5.43, 12.36, 7.27], [5.42, 16.45, 7.32], [4.11, 14.51, 6.69], [1.46, 16.39, 8.84], [2.95, 10.24, 8.79], [2.93, 14.41, 8.84], [1.48, 12.41, 9.03], [4.37, 14.33, 10.88], [5.83, 16.51, 11.01], [5.84, 12.34, 11.01], [4.35, 10.36, 11.05], [1.46, 12.27, 12.97], [2.93, 14.44, 13.06], [2.93, 10.28, 13.06], [1.46, 16.6, 13.15], [4.39, 10.21, 15.05], [5.85, 12.37, 15.14], [0.0, 16.53, 15.14], [4.39, 14.54, 15.23], [1.46, 16.45, 17.13], [2.93, 10.31, 17.22], [2.93, 14.47, 17.22], [1.46, 12.48, 17.3], [4.39, 14.39, 19.2], [0.0, 16.56, 19.29], [5.85, 12.4, 19.29], [4.39, 10.42, 19.38], [1.46, 12.33, 21.28], [2.93, 14.5, 21.37], [2.93, 10.34, 21.37], [1.46, 8.35, 21.46], [4.39, 10.21, 23.44], [0.01, 12.36, 23.46], [5.8, 16.57, 23.34], [4.43, 14.55, 23.45], [1.38, 16.45, 25.26], [3.06, 10.43, 25.69], [2.83, 14.48, 25.25], [1.47, 12.5, 25.67], [4.24, 14.36, 27.18], [0.06, 8.15, 27.79], [0.36, 13.15, 27.8], [4.55, 10.85, 28.02], [0.09, 2.35, 50.77], [4.53, 5.12, 50.77], [0.23, 0.54, 51.08], [4.4, 3.31, 51.09], [1.34, 5.23, 49.48], [3.29, 2.46, 49.48], [1.23, 3.04, 49.37], [3.39, 0.27, 49.37], [0.31, 2.43, 47.71], [4.32, 5.2, 47.7], [0.24, 0.47, 47.76], [4.38, 3.24, 47.76], [1.3, 5.21, 46.08], [3.32, 2.43, 46.08], [1.24, 3.02, 46.08], [3.39, 0.25, 46.08], [0.33, 2.44, 44.42], [4.3, 5.21, 44.42], [0.22, 0.48, 44.42], [4.4, 3.25, 44.42], [1.3, 5.21, 42.75], [3.32, 2.43, 42.76], [1.24, 3.02, 42.76], [3.39, 0.25, 42.75], [0.33, 2.44, 41.09], [4.3, 5.21, 41.09], [0.22, 0.48, 41.09], [4.4, 3.25, 41.09], [1.3, 5.21, 39.43], [3.32, 2.43, 39.43], [1.24, 3.02, 39.43], [3.39, 0.25, 39.43], [0.33, 2.44, 37.77], [4.3, 5.21, 37.77], [0.22, 0.48, 37.77], [4.4, 3.25, 37.77], [1.3, 5.21, 36.1], [3.32, 2.43, 36.11], [1.24, 3.02, 36.1], [3.39, 0.25, 36.1], [0.33, 2.44, 34.44], [4.3, 5.21, 34.44], [0.22, 0.48, 34.44], [4.4, 3.25, 34.44], [1.32, 5.2, 32.8], [3.32, 2.44, 32.76], [1.21, 3.03, 32.73], [3.36, 0.26, 32.88], [0.25, 2.46, 31.08], [4.35, 5.21, 31.13], [0.13, 0.51, 31.13], [4.33, 3.27, 31.01], [1.44, 5.36, 29.5], [3.17, 2.25, 29.45], [1.16, 3.21, 29.39], [3.09, 0.2, 29.86], [0.09, 13.43, 50.77], [4.53, 16.2, 50.77], [0.23, 11.63, 51.08], [4.4, 14.4, 51.09], [1.34, 16.31, 49.48], [3.29, 13.54, 49.48], [1.23, 14.13, 49.37], [3.39, 11.36, 49.37], [0.31, 13.51, 47.71], [4.32, 16.28, 47.7], [0.24, 11.55, 47.76], [4.38, 14.32, 47.76], [1.3, 16.29, 46.08], [3.32, 13.51, 46.08], [1.24, 14.1, 46.08], [3.39, 11.33, 46.08], [0.33, 13.52, 44.42], [4.3, 16.29, 44.42], [0.22, 11.56, 44.42], [4.4, 14.33, 44.42], [1.3, 16.29, 42.75], [3.32, 13.51, 42.76], [1.24, 14.1, 42.76], [3.39, 11.33, 42.75], [0.33, 13.52, 41.09], [4.3, 16.29, 41.09], [0.22, 11.56, 41.09], [4.4, 14.33, 41.09], [1.3, 16.29, 39.43], [3.32, 13.51, 39.43], [1.24, 14.1, 39.43], [3.39, 11.33, 39.43], [0.33, 13.52, 37.77], [4.3, 16.29, 37.77], [0.22, 11.56, 37.77], [4.4, 14.33, 37.77], [1.3, 16.29, 36.1], [3.32, 13.51, 36.11], [1.24, 14.1, 36.1], [3.39, 11.33, 36.1], [0.33, 13.52, 34.44], [4.3, 16.29, 34.44], [0.22, 11.56, 34.44], [4.4, 14.33, 34.44], [1.29, 16.33, 32.75], [3.3, 13.53, 32.8], [1.22, 14.11, 32.75], [3.38, 11.34, 32.79], [0.28, 13.47, 31.15], [4.23, 16.29, 31.22], [0.23, 11.52, 31.15], [4.38, 14.3, 31.12], [1.18, 16.22, 29.42], [3.27, 13.67, 29.44], [1.13, 13.8, 29.38], [3.44, 11.35, 29.49], [0.09, 7.89, 50.77], [4.53, 10.66, 50.77], [0.23, 6.08, 51.08], [4.4, 8.86, 51.09], [1.34, 10.77, 49.48], [3.29, 8.0, 49.48], [1.23, 8.59, 49.37], [3.39, 5.82, 49.37], [0.31, 7.97, 47.71], [4.32, 10.74, 47.7], [0.24, 6.01, 47.76], [4.38, 8.78, 47.76], [1.3, 10.75, 46.08], [3.32, 7.97, 46.08], [1.24, 8.56, 46.08], [3.39, 5.79, 46.08], [0.33, 7.98, 44.42], [4.3, 10.75, 44.42], [0.22, 6.02, 44.42], [4.4, 8.79, 44.42], [1.3, 10.75, 42.75], [3.32, 7.97, 42.76], [1.24, 8.56, 42.76], [3.39, 5.79, 42.75], [0.33, 7.98, 41.09], [4.3, 10.75, 41.09], [0.22, 6.02, 41.09], [4.4, 8.79, 41.09], [1.3, 10.75, 39.43], [3.32, 7.97, 39.43], [1.24, 8.56, 39.43], [3.39, 5.79, 39.43], [0.33, 7.98, 37.77], [4.3, 10.75, 37.77], [0.22, 6.02, 37.77], [4.4, 8.79, 37.77], [1.3, 10.75, 36.1], [3.32, 7.97, 36.11], [1.24, 8.56, 36.1], [3.39, 5.79, 36.1], [0.33, 7.98, 34.44], [4.3, 10.75, 34.44], [0.22, 6.02, 34.44], [4.4, 8.79, 34.44], [1.32, 10.74, 32.82], [3.35, 7.97, 32.78], [1.27, 8.56, 32.8], [3.41, 5.79, 32.75], [0.36, 8.03, 31.17], [4.32, 10.75, 31.21], [0.26, 6.06, 31.1], [4.44, 8.81, 31.11], [1.28, 10.8, 29.44], [3.41, 8.2, 29.33], [1.32, 8.61, 29.53], [3.5, 5.96, 29.44]], "relaxed_positions_A": [[4.31, 1.82, 6.51], [5.43, 4.05, 7.27], [5.42, 8.14, 7.32], [4.11, 6.2, 6.69], [1.46, 8.08, 8.84], [2.95, 1.93, 8.79], [2.93, 6.1, 8.84], [1.48, 4.1, 9.03], [4.37, 6.02, 10.88], [5.83, 8.2, 11.01], [5.84, 4.03, 11.01], [4.35, 2.05, 11.05], [1.46, 3.96, 12.97], [2.93, 6.12, 13.06], [2.93, 1.97, 13.06], [1.46, 8.29, 13.15], [4.39, 1.9, 15.05], [5.85, 4.06, 15.14], [0.0, 8.22, 15.14], [4.39, 6.23, 15.23], [1.46, 8.14, 17.13], [2.93, 2.0, 17.22], [2.93, 6.16, 17.22], [1.46, 4.17, 17.3], [4.39, 6.08, 19.2], [0.0, 8.25, 19.29], [5.85, 4.09, 19.29], [4.39, 2.11, 19.38], [1.46, 4.02, 21.28], [2.93, 6.19, 21.37], [2.93, 2.03, 21.37], [1.46, 0.04, 21.46], [4.43, 2.0, 23.25], [0.0, 4.19, 23.49], [0.12, 8.28, 23.59], [4.39, 6.34, 23.63], [1.6, 8.22, 25.72], [2.67, 2.05, 25.14], [3.08, 6.13, 25.74], [1.42, 4.28, 25.73], [4.64, 5.56, 27.85], [5.6, 16.65, 27.27], [0.21, 3.45, 27.79], [4.27, 2.14, 27.11], [4.31, 10.13, 6.51], [5.43, 12.36, 7.27], [5.42, 16.45, 7.32], [4.11, 14.51, 6.69], [1.46, 16.39, 8.84], [2.95, 10.24, 8.79], [2.93, 14.41, 8.84], [1.48, 12.41, 9.03], [4.37, 14.33, 10.88], [5.83, 16.51, 11.01], [5.84, 12.34, 11.01], [4.35, 10.36, 11.05], [1.46, 12.27, 12.97], [2.93, 14.44, 13.06], [2.93, 10.28, 13.06], [1.46, 16.6, 13.15], [4.39, 10.21, 15.05], [5.85, 12.37, 15.14], [0.0, 16.53, 15.14], [4.39, 14.54, 15.23], [1.46, 16.45, 17.13], [2.93, 10.31, 17.22], [2.93, 14.47, 17.22], [1.46, 12.48, 17.3], [4.39, 14.39, 19.2], [0.0, 16.56, 19.29], [5.85, 12.4, 19.29], [4.39, 10.42, 19.38], [1.46, 12.33, 21.28], [2.93, 14.5, 21.37], [2.93, 10.34, 21.37], [1.46, 8.35, 21.46], [4.39, 10.21, 23.46], [0.02, 12.35, 23.5], [5.77, 16.57, 23.33], [4.43, 14.53, 23.44], [1.36, 16.45, 25.21], [3.13, 10.46, 25.78], [2.81, 14.48, 25.26], [1.45, 12.51, 25.72], [4.17, 14.55, 27.18], [-0.08, 8.16, 27.81], [0.23, 13.26, 27.8], [4.77, 11.11, 27.96], [0.09, 2.3, 50.75], [4.52, 5.07, 50.74], [0.22, 0.49, 51.06], [4.39, 3.26, 51.06], [1.33, 5.18, 49.45], [3.28, 2.41, 49.45], [1.22, 2.99, 49.35], [3.39, 0.22, 49.34], [0.3, 2.38, 47.68], [4.31, 5.15, 47.68], [0.23, 0.42, 47.73], [4.38, 3.19, 47.73], [1.29, 5.16, 46.05], [3.32, 2.38, 46.06], [1.23, 2.97, 46.06], [3.38, 0.2, 46.05], [0.32, 2.39, 44.39], [4.3, 5.16, 44.39], [0.22, 0.43, 44.39], [4.4, 3.2, 44.39], [1.29, 5.16, 42.73], [3.32, 2.38, 42.73], [1.23, 2.97, 42.73], [3.38, 0.2, 42.73], [0.32, 2.39, 41.07], [4.3, 5.16, 41.07], [0.22, 0.43, 41.07], [4.4, 3.2, 41.07], [1.29, 5.16, 39.4], [3.32, 2.38, 39.41], [1.23, 2.97, 39.4], [3.38, 0.2, 39.4], [0.32, 2.39, 37.74], [4.3, 5.16, 37.74], [0.22, 0.43, 37.74], [4.4, 3.2, 37.74], [1.29, 5.16, 36.08], [3.32, 2.38, 36.08], [1.23, 2.97, 36.08], [3.38, 0.2, 36.08], [0.32, 2.39, 34.42], [4.3, 5.16, 34.42], [0.22, 0.43, 34.42], [4.4, 3.2, 34.42], [1.31, 5.14, 32.77], [3.31, 2.37, 32.73], [1.21, 2.98, 32.72], [3.35, 0.21, 32.87], [0.24, 2.41, 31.05], [4.34, 5.16, 31.1], [0.12, 0.46, 31.11], [4.32, 3.22, 31.01], [1.42, 5.39, 29.47], [3.14, 2.24, 29.43], [1.14, 3.2, 29.37], [3.09, 0.2, 29.86], [0.09, 13.38, 50.75], [4.52, 16.15, 50.74], [0.22, 11.58, 51.06], [4.39, 14.35, 51.06], [1.33, 16.26, 49.45], [3.28, 13.49, 49.45], [1.22, 14.08, 49.35], [3.39, 11.31, 49.34], [0.3, 13.46, 47.68], [4.31, 16.23, 47.68], [0.23, 11.5, 47.73], [4.38, 14.27, 47.73], [1.29, 16.24, 46.05], [3.32, 13.46, 46.06], [1.23, 14.05, 46.06], [3.38, 11.28, 46.05], [0.32, 13.47, 44.39], [4.3, 16.24, 44.39], [0.22, 11.51, 44.39], [4.4, 14.28, 44.39], [1.29, 16.24, 42.73], [3.32, 13.46, 42.73], [1.23, 14.05, 42.73], [3.38, 11.28, 42.73], [0.32, 13.47, 41.07], [4.3, 16.24, 41.07], [0.22, 11.51, 41.07], [4.4, 14.28, 41.07], [1.29, 16.24, 39.4], [3.32, 13.46, 39.41], [1.23, 14.05, 39.4], [3.38, 11.28, 39.4], [0.32, 13.47, 37.74], [4.3, 16.24, 37.74], [0.22, 11.51, 37.74], [4.4, 14.28, 37.74], [1.29, 16.24, 36.08], [3.32, 13.46, 36.08], [1.23, 14.05, 36.08], [3.38, 11.28, 36.08], [0.32, 13.47, 34.42], [4.3, 16.24, 34.42], [0.22, 11.51, 34.42], [4.4, 14.28, 34.42], [1.28, 16.28, 32.71], [3.29, 13.49, 32.76], [1.2, 14.06, 32.73], [3.39, 11.3, 32.76], [0.27, 13.43, 31.11], [4.23, 16.25, 31.19], [0.26, 11.47, 31.09], [4.36, 14.26, 31.08], [1.19, 16.2, 29.4], [3.23, 13.62, 29.39], [1.1, 13.82, 29.36], [3.47, 11.34, 29.42], [0.09, 7.84, 50.75], [4.52, 10.61, 50.74], [0.22, 6.03, 51.06], [4.39, 8.8, 51.06], [1.33, 10.72, 49.45], [3.28, 7.95, 49.45], [1.22, 8.54, 49.35], [3.39, 5.76, 49.34], [0.3, 7.92, 47.68], [4.31, 10.69, 47.68], [0.23, 5.96, 47.73], [4.38, 8.73, 47.73], [1.29, 10.7, 46.05], [3.32, 7.92, 46.06], [1.23, 8.51, 46.06], [3.38, 5.74, 46.05], [0.32, 7.93, 44.39], [4.3, 10.7, 44.39], [0.22, 5.97, 44.39], [4.4, 8.74, 44.39], [1.29, 10.7, 42.73], [3.32, 7.92, 42.73], [1.23, 8.51, 42.73], [3.38, 5.74, 42.73], [0.32, 7.93, 41.07], [4.3, 10.7, 41.07], [0.22, 5.97, 41.07], [4.4, 8.74, 41.07], [1.29, 10.7, 39.4], [3.32, 7.92, 39.41], [1.23, 8.51, 39.4], [3.38, 5.74, 39.4], [0.32, 7.93, 37.74], [4.3, 10.7, 37.74], [0.22, 5.97, 37.74], [4.4, 8.74, 37.74], [1.29, 10.7, 36.08], [3.32, 7.92, 36.08], [1.23, 8.51, 36.08], [3.38, 5.74, 36.08], [0.32, 7.93, 34.42], [4.3, 10.7, 34.42], [0.22, 5.97, 34.42], [4.4, 8.74, 34.42], [1.32, 10.69, 32.78], [3.33, 7.93, 32.74], [1.25, 8.52, 32.8], [3.39, 5.75, 32.73], [0.32, 7.97, 31.17], [4.33, 10.7, 31.15], [0.24, 6.01, 31.1], [4.4, 8.77, 31.11], [1.33, 10.67, 29.41], [3.4, 8.14, 29.27], [1.29, 8.49, 29.54], [3.51, 5.88, 29.4]], "largest_force_eV_per_A": 0.022}, "run_times": ["structure search with the learned potential PET-MAD and D3 (256 atoms): 549 s on 16 vCPUs (AMD EPYC).", "r²SCAN+rVV10 potentials and edges of a bulk crystal in our DFT code, 2 runs (4 to 8 atoms): 4 s each on 16 vCPUs (AMD EPYC).", "HSE06 band edges of a bulk crystal in our DFT code, 2 runs (4 to 8 atoms): 7 to 22 s each on 16 vCPUs (AMD EPYC).", "r²SCAN+rVV10 relaxation of a slab in our DFT code, 2 runs (256 atoms): 1,385 to 3,520 s each on 60 vCPUs (Intel Xeon).", "r²SCAN+rVV10 single point of a slab in our DFT code, 2 runs (256 atoms): 500 to 503 s each on 60 vCPUs (Intel Xeon).", "r²SCAN+rVV10 relaxation of a slab in our DFT code, 3 runs (88 to 168 atoms): 208 to 289 s each on 16 vCPUs (AMD EPYC, Intel Xeon).", "r²SCAN+rVV10 single point of a slab in our DFT code, 3 runs (88 to 168 atoms): 91 to 247 s each on 16 vCPUs (Intel Xeon)."]}